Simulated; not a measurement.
{"formula": "BaZnCm2S5", "space_group": "I4/mcm", "property": "effective masses", "method": {"name": "r²SCAN without spin–orbit coupling or phonons, as the bare bands' conductivity masses, averaged over each edge's carriers at 300 K", "program": "The DFT code and BoltzTraP2 26.3.1", "known_error": "We have no test on magnets or on f bands, whose masses depend strongly on the functional."}, "notes": ["A carrier's mass is the harmonic mean over directions.", "The distance to the next band is the least at one k-point, among the states within 0.1 eV of the edge.", "The moments are held in their order, which a real crystal may have lost at 300 K. Another order, even of nearly the same energy, can halve or double a heavy mass.", "In reality an actinide's 5f bands are much changed by spin–orbit coupling and by correlation, which are left out, so the figures for any edge that is made of them are only a rough guide.", "Coordinates of k are in the reciprocal axes of the conventional cell.", "The remaining notes are on the crystal's structure and ground state.", "Nearly all the compounds of Cm from which the hull is built are copies of like elements' compounds, so a missing competing phase is likelier than usual.", "The gap in r²SCAN is typically 20 to 30% too narrow, by our tests.", "r²SCAN can choose the wrong magnetic order, or give one to a crystal that really has none."], "values": {"electron_mass_mₑ": 0.64, "electron_masses_by_direction_mₑ": {"in the ab plane": 0.49, "along c": 1.5}, "electron_density_of_states_mass_mₑ": 0.69, "effective_density_of_conduction_states_at_300_K_per_cm3": 1.4e+19, "conduction_bottom_at": "zone-boundary point k = (0, 0, 1)", "distance_to_the_next_conduction_band_of_its_spin_eV": 0.45, "hole_mass_mₑ": 0.8, "hole_masses_by_direction_mₑ": {"in the ab plane": 0.78, "along c": 0.83}, "hole_density_of_states_mass_mₑ": 0.95, "effective_density_of_valence_states_at_300_K_per_cm3": 2.3e+19, "valence_top_at": "zone-boundary point k = (0, 0, 1)", "distance_to_the_next_valence_band_of_its_spin_eV": 0.1}, "structure": {"cell": {"a": 7.805, "c": 13.593}, "sites": [["Ba", "4a", 0, 0, 0.25], ["Zn", "4b", 0, 0.5, 0.25], ["Cm", "8h", 0.1623, 0.6623, 0], ["S", "4c", 0, 0, 0], ["S", "16l", 0.1495, 0.6495, 0.3668]], "relaxed_in": "r²SCAN", "starting_structure": "a guess, made by putting other elements into another crystal's structure, with its cell estimated from like compounds, by learned potentials and a fit to DFT's volumes"}, "ground_state": {"method": "r²SCAN", "program": "dft", "energy_above_hull_meV_per_atom": 34, "magnetic_order": "antiferromagnetic"}, "run_times": {"this_property": ["r²SCAN single point with band energies, 6 runs (18 atoms, 5×5×5 k-mesh, spin-polarised): from 80 s (bands at 32 k-points) to 3.3 min (bands at 320 k-points) on 16 vCPUs (Intel Xeon), summing to 14 min.", "BoltzTraP2, band interpolation and Boltzmann transport (18 atoms, 10 bands, 555 irreducible k-points): 25 s on 4 vCPUs (Intel Xeon).", "Together these used 3.7 vCPU-hours."]}}